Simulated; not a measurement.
{"formula": "Sr3InBi3", "space_group": "Pnma", "property": "Bader charges", "method": {"name": "r²SCAN+rVV10, with Bader's analysis of the density", "program": "our DFT code", "known_error": "In our tests on over 100 crystals, our DFT code's and VASP's mean charges of an element differed by 0.01 e in the median, and by about 0.3 e at most, in perchlorates, where our DFT code's match a calculation with all the electrons."}, "notes": ["Sites are numbered by element in the order of the structure's list, and are given only where an element's atoms differ by 0.05 e or more.", "A Bader charge is not an oxidation state: in a salt it's usually smaller, and in an alloy it also counts how the atoms share the space.", "Our own script averages the atoms' charges, and gives any maximum of the density on a bond between two like atoms of a non-metal or metalloid to those atoms.", "Electrons between the atoms, as in an electride, count as an atom's unless the density has a maximum there.", "The values leave out spin–orbit coupling."], "caution": "The crystal's structure or ground state is in some doubt; see the notes after the results.", "structure": {"cell": {"a": 13.879, "b": 4.824, "c": 15.126}, "sites": [["Sr", "4c", 0.0553, 0.25, 0.1143], ["Sr", "4c", 0.2726, 0.25, 0.2792], ["Sr", "4c", 0.3522, 0.25, 0.9971], ["In", "4c", 0.0679, 0.25, 0.7015], ["Bi", "4c", 0.0437, 0.25, 0.3537], ["Bi", "4c", 0.116, 0.25, 0.894], ["Bi", "4c", 0.2602, 0.25, 0.6146]], "relaxed_in": "r²SCAN+rVV10", "starting_structure": "a guess, made by putting other elements into another crystal's structure, and relaxing or resizing it with learned potentials"}, "values": {"mean_charges_e": {"Sr": 1.39, "In": 0.17, "Bi": -1.44}, "charges_of_unlike_sites_e": {"Bi1": -1.31, "Bi2": -1.53, "Bi3": -1.5}, "mean_basin_volumes_Å3": {"Sr": 22.0, "In": 28.1, "Bi": 53.0}}, "ground_state": {"method": "r²SCAN+rVV10", "program": "our DFT code", "energy_above_hull_meV_per_atom": 0, "magnetic_order": "none"}, "notes_on_the_results": {"notes": ["The remaining notes are on the crystal's structure and ground state.", "The ground state's bands, in r²SCAN+rVV10, touch or overlap only slightly, and that functional can close a real gap.", "Spin–orbit coupling takes the ground state's density of states at the Fermi level from 0.01 to 0.06 per eV per atom."]}, "run_times": {"this_property": ["Our DFT code, r²SCAN+rVV10 single point with Bader charges (28 atoms, 90 k-points): 51 s on 16 vCPUs (AMD EPYC)."]}}